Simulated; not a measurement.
{"material": "P6₃/mmc Hf₂S(0001) on Pnma Sr₃SiO(010)", "family": "metals on semiconductors and insulators", "design": {"substrate": "Sr3SiO", "film": "Hf2S", "fit": 1}, "method": "One abrupt interface between two stoichiometric slabs in vacuum, at 0 K, with the film strained to the substrate. Indices are on the axes of each space group's standard setting. Each crystal was relaxed beforehand in r²SCAN+rVV10 in VASP. The learned potential PET-MAD ranked its faces and endings, and with D3 chose the arrangement, and but for magnetic metals and some other magnets set the film's thinning and inner displacements and each slab's far face, which DFT holds as they are. r²SCAN+rVV10 in our DFT code (PAW, 480 eV, dipole correction) relaxed up to 6 Å on each side of the interface, and the same atoms of each slab alone, for up to three pairs of endings. The values are those of the pair with the highest work of separation less the cost of its two cuts, which is the potential's less what the bare slabs gain in DFT. Band edges are those of the unstrained bulk crystals in HSE06, plus any spin–orbit shift from r²SCAN in VASP, lined up by the atoms' potentials in each slab's middle, and followed to the interface along any field there.", "check_against_measurements": {"summary": "The barriers were compared with published measurements on 249 pairs, whatever face was measured and with a pair's two barriers related by its measured gap, and were 0.45 eV off for electrons and 0.53 for holes (root mean square), with the largest misses on wide gaps. Their differences between two substrates under one metal beat predicting none, though for electrons only narrowly without the gaps of over 5 eV, but those between two metals on one substrate didn't: they were 0.44 eV off against 0.38, though 70% of those measured at 0.2 eV or more had the right sign. The works were compared with those of 62 pairs, mostly from liquid drops on ceramics or glass and then raised by 28% (the median by which the solid metals' calculated surface energies exceed their liquids' measured surface tensions), and were 0.76 J/m² too high on average, most of all on nitrides, SiC and diamond, and their differences were worse than predicting none (1.04 against 0.54 J/m²). The dipole is unchecked. Where two metals' barriers were calculated to differ by 0.65 eV or more, the measured difference was typically a third of that, so a ranking of metals is the calculation's, and may not hold in real contacts. The 25 electron barriers that were calculated at 0.6 eV or less, with 1.5 eV or more for holes, were 0.5 eV too low on average. About a fifth of the library was added after this comparison: most of its magnets, ordered alloys and semimetals, every crystal of over 24 atoms, and those with Pr, Nd or a noble gas. Eleven electron barriers with those metals, seven of them Cr's, were then 0.77 eV off, or 0.43 without Cr on BN, which was 2.2 eV too low. Three more were stopped unfinished.", "properties": {"electron barrier": {"bar": "missed, with an error in a change of substrate of 0.63 eV, against a bar of 0.40 and 1.31 for predicting no change", "least_change_taken_as_resolved": "0.65 eV"}, "hole barrier": {"bar": "missed, with an error in a change of substrate of 0.80 eV, against a bar of 0.40 and 1.71 for predicting no change", "least_change_taken_as_resolved": "0.8 eV"}}, "failed": {"a barrier's change between two metals on one substrate": "an error of 0.44 eV, against a bar of 0.40 and 0.38 for predicting no change", "work of separation": "an error in a change of 1.04 J/m², against a bar of 0.45 and 0.54 for predicting no change"}}, "known_limit": "Against measurements of liquid metals on crystals with a gap, this method's works of separation did worse than predicting no change. They are those of ideal, clean faces, and can be many times the measured ones, above all on diamond, SiC and nitrides.", "warnings": ["Nothing tests how far the two crystals would react in time, or whether this interface could be grown. Other faces, endings or oxygen contents can give very different values."], "caution": "Some of these results are doubtful; see the notes after them.", "substrate": {"formula": "Sr3SiO", "space_group": "Pnma", "lattice_lengths_A": [7.107, 10.057, 7.12], "face": "(010)", "cells_in_the_ending": 1, "outer_planes_before_relaxing": "Sr₂O, Sr₂Si₂ at 2.5 Å (the cut goes through a plane of Sr₄O₂, and leaves it partly filled, with Sr₂O)", "on_the_relaxed_bare_face": "each element's outermost atom lies at a depth of 0.0 Å for O, 0.1 Å for Sr and 2.2 Å for Si", "hse06_gap_eV": 0.68, "r2scan_rvv10_gap_without_spin_orbit_coupling_eV": 0.47, "spin_orbit_coupling_included": true, "bare_ionisation_energy_eV": 2.32, "bare_electron_affinity_eV": 1.63}, "film": {"formula": "Hf2S", "space_group": "P6_3/mmc", "lattice_lengths_A": [3.366, 3.366, 11.71], "face": "(0001)", "cells_in_the_ending": 1, "outer_planes_before_relaxing": "Hf, Hf at 2.3 Å", "on_the_relaxed_bare_face": "each element's outermost atom lies at a depth of 0.0 Å for Hf and 4.1 Å for S", "note": "The lattice lengths are the unstrained crystal's, and the bare levels the strained film's.", "bare_work_function_eV": 4.42}, "fit": "15 cells of Hf₂S(0001) on 3 of Sr₃SiO(010), with [11-20] along [10-1], in 151.8 Å² and 240 atoms; the film is strained by +3.5% and −0.4% in the plane and −1.2% along its normal", "values": {"electron_barrier_eV": 0.8, "hole_barrier_eV": -0.12, "work_of_separation_J_per_m2": 1.7, "shortest_distance_across_A": 1.97, "interface_dipole_eV": 1.98}, "standard_errors": {"electron_barrier_eV": 0.2, "hole_barrier_eV": 0.2, "interface_dipole_eV": 0.2}, "definitions": {"electron_barrier_eV": "The substrate's conduction edge less the Fermi level.", "hole_barrier_eV": "The Fermi level less the substrate's valence edge.", "work_of_separation_J_per_m2": "The energy to part the interface into two relaxed slabs, with the film still strained.", "shortest_distance_across_A": "The shortest distance between an atom of the substrate and one of the film.", "interface_dipole_eV": "How far joining raises the film's levels against the substrate's, from where a common vacuum level puts them.", "standard_errors": "Rough allowances for tied endings, a field in a slab, charge in r²SCAN's bands or a semimetal's gap on the k-mesh. They aren't statistical, and leave out the method's own error."}, "search": ["the learned potential PET-MAD, with D3's dispersion, relaxed 32 placings of 2 pairs of endings, and has a work of separation of 1.57 J/m² for this one", "Sr₃SiO ends, before relaxing and in one cell of its face, in Sr₂O, Sr₂Si₂ at 2.5 Å (the cut goes through a plane of Sr₄O₂, and leaves it partly filled, with Sr₂O)", "Hf₂S ends, before relaxing and in one cell of its face, in Hf, Hf at 2.3 Å"], "other_endings": ["in the same DFT with Hf₂S ending in S, Hf at 1.8 Å, which ranks 0.08 J/m² behind: electron barrier 0.75 eV, hole barrier −0.07 eV, dipole +3.58 eV and work of separation 1.61 J/m², with a bare work function of 5.96 eV for Hf₂S and S–Sr nearest across (its joined cell's furthest atom, of Sr, moved 2.12 Å; less sure, for charge in r²SCAN's own bands, a negative barrier, states deep in a bare slab's gap, a rearranged joined cell and a rearranged bare slab)"], "bonding": "shortest distance across 1.97 Å (Hf–O, the film's atom first); contacts within 1.17 times their covalent radii and 0.7 Å of both atoms' shortest: Hf–O 4.6 per nm² at 1.97–2.23 Å, Hf–Sr 4.6 per nm² at 3.22–3.89 Å", "structure": {"cell_A": [[7.107, 7.12, 0.0], [-14.214, 7.12, 0.0], [0.0, 0.0, 50.4]], "symbols": "O Sr Sr Sr Sr Si Si Sr Sr O O Sr Sr Sr Sr Si Si Sr Sr O O Sr Sr Sr Sr Si Si Sr Sr O O Sr Sr Sr Sr Si Si Sr Sr O O Sr Sr Sr Sr Si Si Sr Sr O O Sr Sr Sr Sr Si Si Sr Sr O O Sr Sr Sr Sr Si Si Sr Sr O O Sr Sr Sr Sr Si Si Sr Sr O O Sr Sr Sr Sr Si Si Sr Sr O O Sr Sr Sr Sr Si Si Sr Sr O O Sr Sr Sr Sr Si Si Sr Sr O O Sr Sr Sr Sr Si Si Sr Sr O O Sr Sr Sr Sr Si Si Sr Sr O O Sr Sr Sr Sr Si Si Sr Sr O O Sr Sr Sr Sr Si Si Sr Sr O S Hf Hf S Hf Hf S Hf Hf S Hf Hf S Hf Hf S Hf Hf S Hf Hf S Hf Hf S Hf Hf S Hf Hf S Hf Hf S Hf Hf S Hf Hf S Hf Hf S Hf Hf S Hf Hf S Hf Hf S Hf Hf S Hf Hf S Hf Hf S Hf Hf S Hf Hf S Hf Hf S Hf Hf S Hf Hf S Hf Hf S Hf Hf S Hf Hf S Hf Hf S Hf Hf", "substrate_atoms": 150, "positions_from_the_learned_potential_A": [[-3.48, 11.03, 6.71], [-5.08, 12.49, 6.96], [-8.72, 5.0, 6.91], [-0.09, 7.72, 9.02], [-3.64, 9.92, 8.75], [-10.38, 6.9, 9.05], [-6.88, 10.78, 9.09], [-8.7, 5.11, 11.18], [-5.12, 12.62, 11.17], [-7.09, 7.17, 11.49], [-3.54, 10.63, 11.56], [-5.51, 9.11, 11.84], [-1.99, 8.7, 11.84], [-7.06, 13.84, 14.04], [-3.51, 11.08, 14.04], [-3.67, 7.15, 14.04], [-0.12, 10.66, 14.04], [-1.95, 8.72, 16.26], [-5.51, 9.08, 16.26], [-3.55, 10.68, 16.55], [-7.11, 7.12, 16.55], [-5.15, 12.64, 16.84], [-8.71, 5.16, 16.84], [-0.04, 7.52, 19.07], [-3.6, 10.28, 19.07], [-10.54, 7.1, 19.07], [-6.99, 10.71, 19.07], [-8.71, 5.16, 21.29], [-5.15, 12.64, 21.29], [-7.11, 7.12, 21.58], [-3.55, 10.68, 21.58], [-5.51, 9.08, 21.87], [-1.95, 8.72, 21.87], [-7.06, 13.84, 24.09], [-3.51, 11.08, 24.09], [-3.67, 7.15, 24.09], [-0.12, 10.66, 24.09], [-1.93, 8.68, 26.3], [-5.49, 9.1, 26.23], [-3.51, 10.61, 26.59], [-7.1, 7.15, 26.61], [-5.19, 12.61, 26.96], [-8.73, 5.12, 26.91], [0.09, 8.0, 29.36], [-3.6, 9.87, 29.34], [-10.48, 7.0, 29.06], [-6.81, 10.62, 28.76], [-8.91, 5.22, 31.16], [-5.41, 12.21, 31.02], [-3.56, 10.76, 31.64], [3.63, 3.91, 6.71], [2.03, 5.37, 6.96], [-8.72, 12.12, 6.91], [-7.2, 7.72, 9.02], [-10.74, 9.92, 8.75], [3.83, 6.9, 9.05], [0.22, 3.66, 9.09], [-8.7, 12.23, 11.18], [1.99, 5.5, 11.17], [0.02, 0.05, 11.49], [-10.65, 10.63, 11.56], [1.6, 1.99, 11.84], [-9.09, 8.7, 11.84], [0.04, 6.72, 14.04], [3.6, 3.96, 14.04], [-10.78, 7.15, 14.04], [-7.22, 10.66, 14.04], [-9.06, 8.72, 16.26], [1.6, 1.96, 16.26], [3.55, 3.56, 16.55], [0.0, 0.0, 16.55], [1.95, 5.52, 16.84], [-8.71, 12.28, 16.84], [-7.15, 7.52, 19.07], [-10.71, 10.28, 19.07], [3.67, 7.1, 19.07], [0.12, 3.58, 19.07], [-8.71, 12.28, 21.29], [1.95, 5.52, 21.29], [0.0, 0.0, 21.58], [3.55, 3.56, 21.58], [1.6, 1.96, 21.87], [-9.06, 8.72, 21.87], [0.04, 6.72, 24.09], [3.6, 3.96, 24.09], [-10.78, 7.15, 24.09], [-7.22, 10.66, 24.09], [-9.12, 8.78, 26.43], [1.68, 1.89, 26.66], [3.53, 3.56, 26.44], [7.04, 7.09, 26.71], [1.88, 5.37, 26.97], [-8.83, 12.23, 26.97], [-7.2, 7.56, 29.01], [-11.96, 8.93, 30.88], [3.48, 7.31, 28.68], [0.14, 3.45, 29.11], [-8.62, 10.3, 31.12], [2.55, 5.61, 30.93], [-10.75, 10.23, 32.77], [-3.48, 3.91, 6.71], [-5.08, 5.37, 6.96], [-1.62, 5.0, 6.91], [-0.09, 0.6, 9.02], [-3.64, 2.8, 8.75], [-3.28, 6.9, 9.05], [-6.88, 3.66, 9.09], [-1.59, 5.11, 11.18], [-5.12, 5.5, 11.17], [0.02, 7.17, 11.49], [-3.54, 3.51, 11.56], [1.6, 9.11, 11.84], [-1.99, 1.58, 11.84], [-7.06, 6.72, 14.04], [-3.51, 3.96, 14.04], [3.44, 7.15, 14.04], [-0.12, 3.54, 14.04], [-1.95, 1.6, 16.26], [1.6, 9.08, 16.26], [-3.55, 3.56, 16.55], [-0.0, 7.12, 16.55], [-5.15, 5.52, 16.84], [-1.6, 5.16, 16.84], [-0.04, 0.4, 19.07], [-3.6, 3.16, 19.07], [-3.44, 7.1, 19.07], [-6.99, 3.58, 19.07], [-1.6, 5.16, 21.29], [-5.15, 5.52, 21.29], [-0.0, 7.12, 21.58], [-3.55, 3.56, 21.58], [1.6, 9.08, 21.87], [-1.95, 1.6, 21.87], [-7.06, 6.72, 24.09], [-3.51, 3.96, 24.09], [3.44, 7.15, 24.09], [-0.12, 3.54, 24.09], [-1.91, 1.64, 26.26], [1.69, 9.01, 26.31], [-3.52, 3.58, 26.62], [0.02, 7.15, 26.6], [-5.1, 5.51, 26.9], [-1.53, 5.15, 26.98], [-0.66, 0.34, 29.31], [-3.63, 3.1, 29.26], [-3.17, 6.9, 29.04], [-6.84, 3.93, 29.14], [-1.35, 5.24, 31.09], [-5.06, 5.92, 31.22], [-3.25, 4.98, 32.84], [-8.38, 12.58, 43.69], [-6.98, 11.18, 42.18], [-6.52, 13.09, 39.78], [-8.46, 12.63, 38.05], [-6.56, 13.13, 36.37], [-6.91, 11.26, 34.09], [-7.43, 9.26, 43.69], [-6.03, 7.86, 42.18], [-5.58, 9.77, 39.78], [-7.46, 9.33, 38.05], [-5.53, 9.81, 36.29], [-6.25, 8.1, 33.92], [-13.11, 7.83, 43.69], [-11.72, 6.43, 42.18], [-11.26, 8.35, 39.78], [-13.19, 7.91, 38.06], [-11.28, 8.38, 36.35], [-11.92, 6.59, 34.07], [-5.06, 11.63, 43.69], [-3.66, 10.23, 42.18], [-3.21, 12.14, 39.78], [-5.09, 11.7, 38.03], [-3.21, 12.16, 36.19], [-3.72, 10.16, 33.51], [-4.11, 8.31, 43.69], [-2.72, 6.91, 42.18], [-2.26, 8.82, 39.78], [-4.16, 8.36, 38.0], [-2.25, 8.84, 36.19], [-2.71, 6.79, 33.95], [-10.74, 10.21, 43.69], [-9.35, 8.81, 42.18], [-8.89, 10.72, 39.78], [-10.8, 10.28, 38.05], [-8.87, 10.68, 36.31], [-9.51, 8.71, 33.98], [-9.8, 6.89, 43.69], [-8.4, 5.48, 42.18], [-7.94, 7.4, 39.78], [-9.87, 6.92, 38.03], [-7.95, 7.43, 36.34], [-8.01, 5.53, 34.12], [-1.74, 10.68, 43.69], [-0.35, 9.28, 42.18], [-7.0, 4.07, 39.78], [-1.84, 10.74, 38.0], [-6.97, 4.01, 36.36], [-0.25, 9.24, 33.89], [-0.79, 7.36, 43.69], [0.6, 5.96, 42.18], [1.06, 7.87, 39.78], [-0.88, 7.43, 38.02], [1.05, 7.89, 36.29], [0.57, 6.01, 34.02], [-6.48, 5.94, 43.69], [-5.08, 4.53, 42.18], [-4.63, 6.45, 39.78], [-6.54, 6.0, 38.05], [-4.7, 6.46, 36.22], [-4.98, 4.33, 34.05], [1.57, 9.73, 43.69], [2.97, 8.33, 42.18], [-3.68, 3.12, 39.78], [1.52, 9.77, 38.07], [-3.66, 3.07, 36.33], [2.96, 8.22, 33.96], [2.52, 6.41, 43.69], [3.92, 5.01, 42.18], [4.37, 6.92, 39.78], [2.46, 6.47, 38.03], [4.39, 6.9, 36.26], [3.95, 4.87, 33.98], [-3.16, 4.99, 43.69], [-1.77, 3.58, 42.18], [-1.31, 5.5, 39.78], [-3.25, 5.05, 38.02], [-1.35, 5.48, 36.31], [-1.85, 3.6, 33.98], [-2.22, 1.66, 43.69], [6.29, 7.38, 42.18], [-0.36, 2.18, 39.78], [-2.26, 1.7, 38.04], [-0.37, 2.15, 36.25], [6.32, 7.29, 33.87], [0.15, 4.04, 43.69], [1.55, 2.63, 42.18], [2.01, 4.55, 39.78], [0.08, 4.09, 38.03], [2.0, 4.56, 36.3], [1.58, 2.68, 33.98]], "relaxed_positions_A": [[-3.48, 11.03, 6.71], [-5.08, 12.49, 6.96], [-8.72, 5.0, 6.91], [-0.09, 7.72, 9.02], [-3.64, 9.92, 8.75], [-10.38, 6.9, 9.05], [-6.88, 10.78, 9.09], [-8.7, 5.11, 11.18], [-5.12, 12.62, 11.17], [-7.09, 7.17, 11.49], [-3.54, 10.63, 11.56], [-5.51, 9.11, 11.84], [-1.99, 8.7, 11.84], [-7.06, 13.84, 14.04], [-3.51, 11.08, 14.04], [-3.67, 7.15, 14.04], [-0.12, 10.66, 14.04], [-1.95, 8.72, 16.26], [-5.51, 9.08, 16.26], [-3.55, 10.68, 16.55], [-7.11, 7.12, 16.55], [-5.15, 12.64, 16.84], [-8.71, 5.16, 16.84], [-0.04, 7.52, 19.07], [-3.6, 10.28, 19.07], [-10.54, 7.1, 19.07], [-6.99, 10.71, 19.07], [-8.71, 5.16, 21.29], [-5.15, 12.64, 21.29], [-7.11, 7.12, 21.58], [-3.55, 10.68, 21.58], [-5.51, 9.08, 21.87], [-1.95, 8.72, 21.87], [-7.06, 13.84, 24.09], [-3.51, 11.08, 24.09], [-3.67, 7.15, 24.09], [-0.12, 10.66, 24.09], [-1.82, 8.91, 26.36], [-5.4, 9.03, 26.28], [-3.53, 10.68, 26.5], [-7.11, 7.12, 26.67], [-5.22, 12.51, 26.96], [-8.93, 5.3, 26.99], [0.2, 7.72, 29.19], [-3.48, 9.61, 29.78], [-10.69, 7.31, 29.22], [-6.8, 10.58, 28.82], [-9.09, 5.41, 31.23], [-5.56, 12.26, 31.11], [-3.66, 10.86, 31.87], [3.63, 3.91, 6.71], [2.03, 5.37, 6.96], [-8.72, 12.12, 6.91], [-7.2, 7.72, 9.02], [-10.74, 9.92, 8.75], [3.83, 6.9, 9.05], [0.22, 3.66, 9.09], [-8.7, 12.23, 11.18], [1.99, 5.5, 11.17], [0.02, 0.05, 11.49], [-10.65, 10.63, 11.56], [1.6, 1.99, 11.84], [-9.09, 8.7, 11.84], [0.04, 6.72, 14.04], [3.6, 3.96, 14.04], [-10.78, 7.15, 14.04], [-7.22, 10.66, 14.04], [-9.06, 8.72, 16.26], [1.6, 1.96, 16.26], [3.55, 3.56, 16.55], [0.0, 0.0, 16.55], [1.95, 5.52, 16.84], [-8.71, 12.28, 16.84], [-7.15, 7.52, 19.07], [-10.71, 10.28, 19.07], [3.67, 7.1, 19.07], [0.12, 3.58, 19.07], [-8.71, 12.28, 21.29], [1.95, 5.52, 21.29], [0.0, 0.0, 21.58], [3.55, 3.56, 21.58], [1.6, 1.96, 21.87], [-9.06, 8.72, 21.87], [0.04, 6.72, 24.09], [3.6, 3.96, 24.09], [-10.78, 7.15, 24.09], [-7.22, 10.66, 24.09], [-9.01, 8.86, 26.53], [1.77, 1.82, 26.57], [3.53, 3.55, 26.43], [7.07, 7.06, 26.66], [1.78, 5.21, 26.99], [-8.86, 12.25, 26.91], [-6.86, 7.5, 29.12], [-12.37, 9.63, 30.88], [3.52, 7.22, 28.53], [-0.23, 3.41, 28.78], [-8.86, 10.07, 30.96], [3.49, 7.03, 31.45], [-10.8, 10.07, 33.06], [-3.48, 3.91, 6.71], [-5.08, 5.37, 6.96], [-1.62, 5.0, 6.91], [-0.09, 0.6, 9.02], [-3.64, 2.8, 8.75], [-3.28, 6.9, 9.05], [-6.88, 3.66, 9.09], [-1.59, 5.11, 11.18], [-5.12, 5.5, 11.17], [0.02, 7.17, 11.49], [-3.54, 3.51, 11.56], [1.6, 9.11, 11.84], [-1.99, 1.58, 11.84], [-7.06, 6.72, 14.04], [-3.51, 3.96, 14.04], [3.44, 7.15, 14.04], [-0.12, 3.54, 14.04], [-1.95, 1.6, 16.26], [1.6, 9.08, 16.26], [-3.55, 3.56, 16.55], [0.0, 7.12, 16.55], [-5.15, 5.52, 16.84], [-1.6, 5.16, 16.84], [-0.04, 0.4, 19.07], [-3.6, 3.16, 19.07], [-3.44, 7.1, 19.07], [-6.99, 3.58, 19.07], [-1.6, 5.16, 21.29], [-5.15, 5.52, 21.29], [0.0, 7.12, 21.58], [-3.55, 3.56, 21.58], [1.6, 9.08, 21.87], [-1.95, 1.6, 21.87], [-7.06, 6.72, 24.09], [-3.51, 3.96, 24.09], [3.44, 7.15, 24.09], [-0.12, 3.54, 24.09], [-1.79, 1.72, 26.19], [1.75, 8.87, 26.23], [-3.59, 3.54, 26.53], [-0.01, 7.15, 26.66], [-5.36, 5.31, 26.8], [-1.75, 5.35, 26.82], [-0.45, 0.3, 29.09], [-3.47, 3.11, 28.93], [-3.51, 6.6, 29.18], [-7.18, 3.69, 29.03], [-1.36, 5.11, 31.15], [-5.3, 4.94, 31.25], [-3.24, 4.93, 33.1], [-8.43, 12.54, 43.86], [-7.04, 11.14, 42.36], [-6.58, 13.05, 39.96], [-8.52, 12.59, 38.23], [-6.62, 13.07, 36.53], [-7.06, 11.22, 34.21], [-7.48, 9.22, 43.86], [-6.09, 7.82, 42.36], [-5.63, 9.73, 39.96], [-7.53, 9.29, 38.23], [-5.61, 9.79, 36.45], [-6.27, 7.98, 34.08], [-13.17, 7.8, 43.86], [-11.78, 6.39, 42.36], [-11.32, 8.31, 39.96], [-13.24, 7.86, 38.24], [-11.33, 8.31, 36.51], [-11.91, 6.42, 34.24], [-5.12, 11.59, 43.86], [-3.72, 10.19, 42.36], [-3.26, 12.11, 39.96], [-5.15, 11.65, 38.22], [-3.24, 12.1, 36.43], [-3.82, 10.36, 33.78], [-4.17, 8.27, 43.86], [-2.77, 6.87, 42.36], [-2.32, 8.78, 39.96], [-4.22, 8.34, 38.18], [-2.34, 8.83, 36.35], [-2.78, 6.71, 34.08], [-10.8, 10.17, 43.86], [-9.41, 8.77, 42.36], [-8.95, 10.68, 39.96], [-10.86, 10.22, 38.24], [-8.96, 10.64, 36.49], [-9.51, 8.73, 34.13], [-9.85, 6.85, 43.86], [-8.46, 5.44, 42.36], [-8.0, 7.36, 39.96], [-9.92, 6.89, 38.23], [-8.0, 7.4, 36.51], [-8.12, 5.48, 34.29], [-1.8, 10.64, 43.86], [-0.4, 9.24, 42.36], [-7.05, 4.04, 39.96], [-1.88, 10.69, 38.21], [-7.02, 3.97, 36.54], [-0.26, 9.2, 34.05], [-0.85, 7.32, 43.86], [0.54, 5.92, 42.36], [1.0, 7.83, 39.96], [-0.95, 7.39, 38.2], [0.96, 7.84, 36.52], [0.64, 5.95, 34.18], [-6.54, 5.9, 43.86], [-5.14, 4.49, 42.36], [-4.69, 6.41, 39.96], [-6.59, 5.95, 38.22], [-4.74, 6.45, 36.43], [-5.03, 4.39, 34.29], [1.52, 9.69, 43.86], [2.91, 8.29, 42.36], [-3.74, 3.09, 39.96], [1.47, 9.73, 38.26], [-3.69, 3.09, 36.58], [2.8, 8.4, 34.3], [2.47, 6.37, 43.86], [3.86, 4.97, 42.36], [4.32, 6.88, 39.96], [2.42, 6.42, 38.22], [4.32, 6.84, 36.43], [3.85, 4.74, 34.11], [-3.22, 4.95, 43.86], [-1.83, 3.54, 42.36], [-1.37, 5.46, 39.96], [-3.29, 5.04, 38.23], [-1.38, 5.45, 36.47], [-1.92, 3.53, 34.15], [-2.27, 1.63, 43.86], [6.23, 7.34, 42.36], [-0.42, 2.14, 39.96], [-2.32, 1.65, 38.23], [-0.45, 2.12, 36.47], [6.32, 7.31, 34.1], [0.1, 4.0, 43.86], [1.49, 2.6, 42.36], [1.95, 4.51, 39.96], [0.02, 4.05, 38.22], [1.95, 4.5, 36.5], [1.52, 2.61, 34.2]], "largest_force_eV_per_A": 0.074}, "notes_on_the_results": {"warnings": ["Alone, the slab of Sr₃SiO has states deep in its gap, as a face that isn't fully reconstructed does. Its bare levels, the dipole and the work may therefore be far from a real surface's, and so may the line-up where the crystals hardly bond.", "The Fermi level has reached r²SCAN's own valence band, whose carriers hold it back, so the barriers are less sure. The edges are read just behind the relaxed atoms.", "A negative barrier's size isn't reliable, since the edges were corrected after the charge had settled, and the k-mesh misses the band's extremum. It means that there is little or no barrier, and that the other is about the gap.", "The joined cell has rearranged, moving an atom of Sr in Sr₃SiO by 2.5 Å, and another search could end elsewhere.", "The crystals have begun to react or mix, and the values include that. These atoms have lost at least half of their shortest bonds to their own crystal, and are bonded to the other: 2 Sr of Sr₃SiO (from O to Hf).", "Alone, the slab of Sr₃SiO has rearranged, moving an atom of Sr by 2.7 Å, much as in the joined cell. Its bare levels are that slab's, and the work is measured against it."]}, "run_times": ["structure search with the learned potential PET-MAD and D3 (240 atoms): 398 s on 16 vCPUs (Intel Xeon).", "r²SCAN+rVV10 potentials and edges of a bulk crystal in our DFT code (20 atoms): 8 s on 16 vCPUs (AMD EPYC).", "HSE06 band edges of a bulk crystal in our DFT code (20 atoms): 11 s on 60 vCPUs (AMD EPYC).", "r²SCAN+rVV10 relaxation of a slab in our DFT code, 6 runs (90 to 240 atoms): 87 to 3,687 s each on 16 vCPUs (AMD EPYC, Intel Xeon).", "r²SCAN+rVV10 single point of a slab in our DFT code, 2 runs (240 atoms): 480 to 677 s each on 60 vCPUs (AMD EPYC, Intel Xeon).", "r²SCAN+rVV10 single point of a slab in our DFT code, 3 runs (90 to 150 atoms): 88 to 609 s each on 16 vCPUs (Intel Xeon)."]}